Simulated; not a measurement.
{"formula": "CsAcHgSe3", "space_group": "Cmcm", "property": "Bader charges", "method": {"name": "r²SCAN+rVV10, with Bader's analysis of the density", "program": "our DFT code", "known_error": "In our tests on over 100 crystals, our DFT code's and VASP's mean charges of an element differed by 0.01 e in the median, and by about 0.3 e at most, in perchlorates, where our DFT code's match a calculation with all the electrons."}, "notes": ["A Bader charge is not an oxidation state: in a salt it's usually smaller, and in an alloy it also counts how the atoms share the space.", "Our own script averages the atoms' charges, and gives any maximum of the density on a bond between two like atoms of a non-metal or metalloid to those atoms.", "The values leave out spin–orbit coupling.", "The remaining notes are on the crystal's structure and ground state.", "The gap in r²SCAN+rVV10 is typically 20 to 30% too narrow, by our tests.", "With spin–orbit coupling a gap in r²SCAN+rVV10 is usually too narrow, so it needn't be nearer the real one than the gap without."], "values": {"mean_charges_e": {"Cs": 0.81, "Hg": 0.23, "Ac": 2.01, "Se": -1.02}, "mean_basin_volumes_Å3": {"Cs": 38.9, "Hg": 25.7, "Ac": 25.4, "Se": 39.3}}, "structure": {"cell": {"a": 4.535, "b": 15.57, "c": 11.778}, "sites": [["Cs", "4c", 0, 0.2585, 0.25], ["Hg", "4c", 0, 0.5473, 0.25], ["Ac", "4a", 0, 0, 0], ["Se", "4c", 0, 0.939, 0.25], ["Se", "8f", 0, 0.3692, 0.5572]], "relaxed_in": "r²SCAN+rVV10", "starting_structure": "a guess, made by putting other elements into another crystal's structure, and relaxing or resizing it with learned potentials"}, "ground_state": {"method": "r²SCAN+rVV10", "program": "our DFT code", "energy_above_hull_meV_per_atom": 0, "magnetic_order": "none"}, "run_times": {"this_property": ["Our DFT code, r²SCAN+rVV10 single point with Bader charges (12 atoms, 120 k-points): 68 s on 4 vCPUs (Intel Xeon)."]}}